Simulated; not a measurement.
{"formula": "Gd6TeO12", "space_group": "R-3", "property": "magnetic ordering temperature, exchange couplings and magnons", "method": {"name": "r²SCAN fit to collinear orders' energies, with a classical Monte Carlo", "program": "The DFT code and UppASD 6.0.2", "known_error": "Our tests had too few crystals with such spins to give its error."}, "notes": ["The couplings are from the energies of collinear orders, with the relaxed crystal held. 13 runs were made, in cells of up to 38 atoms. The k-meshes have 24 to 54 points.", "The Curie–Weiss temperature is much rougher than an ordering temperature, and can have the wrong sign where couplings compete.", "A coupling's neighbours are the number of such pairs that an atom of its first site has, on average.", "With the same couplings, quantum spins S would have mean-field and Curie–Weiss temperatures (S + 1)/S times as large as these classical ones.", "The model leaves out the spins' dipolar energy, which matters where they order at a few kelvin.", "The values leave out spin–orbit coupling.", "The remaining notes are on the crystal's structure and ground state.", "The gap in r²SCAN is typically 20 to 30% too narrow, by our tests.", "r²SCAN can choose the wrong magnetic order, or give one to a crystal that really has none."], "caution": "Some of these results are doubtful; see the notes after them.", "structure": {"cell": {"a": 9.925, "c": 9.481}, "sites": [["Gd", "18f", 0.0433, 0.2541, 0.6449], ["Te", "3a", 0, 0, 0], ["O", "18f", 0.0337, 0.2249, 0.4021], ["O", "18f", 0.0414, 0.183, 0.89]], "relaxed_in": "r²SCAN", "starting_structure": "a guess, made by putting other elements into another crystal's structure, and relaxing or resizing it with learned potentials"}, "values": {"neel_temperature_K": 4.0, "mean_field_temperature_K": 11, "curie_weiss_temperature_K": -27, "model_keeps_the_order": true, "magnon_bandwidth_meV": 0.95, "fastest_magnon_speed_km_per_s": 0.34, "mean_spins_with_what_they_induce_μB": {"Gd": 7.0}, "chief_couplings": [{"pair": "Gd–Gd", "distance_Å": 3.61, "neighbours": 2, "spins": "opposed", "J_meV": -1.01}, {"pair": "Gd–Gd", "distance_Å": 3.66, "neighbours": 1, "spins": "opposed", "J_meV": -1.25}, {"pair": "Gd–Gd", "distance_Å": 3.66, "neighbours": 2, "spins": "opposed", "J_meV": -0.78}, {"pair": "Gd–Gd", "distance_Å": 3.66, "neighbours": 2, "spins": "parallel", "J_meV": -0.65}, {"pair": "Gd–Gd", "distance_Å": 4.05, "neighbours": 2, "spins": "parallel", "J_meV": -0.4}, {"pair": "Gd–Gd", "distance_Å": 4.17, "neighbours": 1, "spins": "opposed", "J_meV": -0.04}, {"pair": "Gd–Gd", "distance_Å": 5.42, "neighbours": 1, "spins": "opposed", "J_meV": -0.02}]}, "ground_state": {"method": "r²SCAN", "program": "dft", "energy_above_hull_meV_per_atom": 0, "magnetic_order": "antiferromagnetic"}, "notes_on_the_results": {"notes": ["They are fitted to E = −Σ J e·e over pairs of unit vectors, so a positive J favours parallel spins. There are 7 couplings, out to 5.4 Å, which take in those of longer bonds. The fit misses the energies by 0.01 meV per spin, where those energies span 4.9 meV per spin.", "All of one atom's couplings add up to: Gd +2.78 meV. In such a sum each counts as positive where it favours this order. In the model, parallel spins lie 4.9 meV per spin above this order, with the structure held.", "Cooled in UppASD, the model ends in a spiral or canted state, under 0.01 meV per spin below this order. That gain is only 0.1% of the cooled state's energy. In that state the Gd–Gd pairs at 3.61 Å that are opposed in this order have a mean cosine of −0.95, and the Gd–Gd pairs at 3.66 Å that are parallel in this order have a mean cosine of +0.87. That is so near to this order that it counts as the same.", "Couplings that oppose this order cancel 43% of those that favour it. The Monte Carlo's figure is sensitive to errors in that share.", "The magnons are from linear spin-wave theory without anisotropy. The long waves' speed in the slowest direction couldn't be settled."]}, "run_times": {"this_property": ["r²SCAN single point, 2 runs (19 atoms, 54 k-points, spin-polarised): 30 to 42 s each on 4 vCPUs (Intel Xeon).", "r²SCAN single point, 11 runs (spin-polarised): from 10 s (38 atoms, 3×3×3 k-mesh) to 48 s (38 atoms, 24 k-points) on 16 vCPUs, summing to 5.0 min.", "UppASD, classical Heisenberg Monte Carlo temperature scan with the model's ground state and spin waves (6 spins and 33 couplings per cell, supercells of some thousands of spins): 65 s on 16 vCPUs (Intel Xeon).", "Together these used 1.7 vCPU-hours."]}}